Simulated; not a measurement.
{"property": "ideal tensile strength", "host": "SnO2", "host_structure": "rutile-type", "load": "tension along [0 0 1]", "series": ["Ideal strengths of rutile-type SnO2", "The ideal strength of rutile-type crystals in tension along [0 0 1]"], "definition": "The crystal is stretched along [0 0 1], which is z, with its atoms and the other five stresses relaxed. The x axis is along [1 0 0]. The ideal strength is the first peak of the true stress against the engineering strain, along a path that keeps the cell's periodicity and the symmetry that the load leaves. It is an upper bound for a crystal with no defects, and real ones usually fail far below it.", "method": "r²SCAN, PBEsol and RPBE each relaxed the crystal and followed its own path, in VASP 6.6.1 (a patched build), in a cell of 6 atoms with 432 k-points and Gaussian smearing of 0.07 eV. All values are from plane waves to 600 eV and the PAW datasets Sn_d_GW and O_GW_new. Stresses were corrected for the basis's Pulay stress. An optimiser of ours relaxed whatever the load's symmetry leaves free, until what was left should change the stress by about 1% or 0.02 GPa, though a point, even the peak, can be some 6% high where the crystal is about to give way. The highest point was then nudged, within that symmetry, and relaxed again more tightly. A fall of under 2% or 0.03 GPa isn't counted as a peak. The peak is the highest calculated point, so its strain can be off by half a step, and its stress can be about 2% low. HSE06 is a single point at r²SCAN's peak, on 54 k-points. Its stress is the slope of its energy along that path, with r²SCAN's change to the finer mesh added, so it only estimates its own peak. The runs had no spin. r²SCAN's path was tested near its highest stress, and further back if it was unstable there. The test took the phonons by finite displacements (Phonopy), at the 4 wavevectors of a supercell of 24 atoms with 32 k-points, and long waves in every direction from the elastic constants under that stress. It misses instabilities at other wavevectors, and any that has healed by that strain. Wavevectors are in the conventional cell's reciprocal vectors. Gaps are those on the k-mesh. There is no spin–orbit coupling, zero-point motion or temperature.", "known_errors": "On the cases calculated so far, the main method missed its check against published measurements, most of them taken from abstracts or at second hand: the limit in tension should be at least the strength of the best whiskers, nanowires and sheets, and was 2.4 times that at the median of 31 axes. But it was over 10% below in 5, mostly fcc metals along [1 1 0], whose measurements are themselves doubtful. Over all, the order was right in 84% of the pairs whose measurements differ by over 30%. In a sample of cases, a finer k-mesh with less smearing moved most peaks by under 1%, but several metals' by up to 7%. Where a curve pauses, the mesh can also decide whether that pause counts as the first peak, and so change the value severalfold. Single points in a second code, our DFT code, on the same structures gave most peak stresses within 2%, and all over 1 GPa within 6%. Where PBEsol's peak was estimated in the same way as HSE06's, as a test, it missed that functional's own by 1% at the median, but by over 10% in a few cases.", "peak_stress_GPa": {"r2SCAN": 36.0, "PBEsol": 33.4, "RPBE": 27.5, "HSE06": 36.6}, "agreement": "The methods span 9.1 GPa, or 27% of their mean size.", "strain_at_the_peak_percent": {"r2SCAN": 27.5, "PBEsol": 30.0, "RPBE": 27.5}, "how_the_path_ends": {"r2SCAN, PBEsol and RPBE": "The stress passes through a smooth peak."}, "earlier_instability": "In r²SCAN the path becomes unstable at about 20.3% strain and 34.4 GPa, which is 95% of its highest stress, by a soft phonon at q = (0, 0, 0.5). Beyond that the crystal would leave this path. It may fail there, or turn into a less symmetric form that carries more, which wasn't followed.", "peak_stress_over_modulus_under_this_load_r2SCAN": 0.109, "unstrained_crystal": {"space_group": "P4_2/mnm (136)", "conventional_cell_to_which_the_indices_refer": {"r2SCAN": {"a_ang": 4.762, "c_ang": 3.203}, "PBEsol": {"a_ang": 4.769, "c_ang": 3.211}, "RPBE": {"a_ang": 4.876, "c_ang": 3.251}}, "modulus_under_this_load_from_the_elastic_constants_r2SCAN_GPa": 330, "the_same_from_a_parabola_through_the_path's_first_three_points_r2SCAN_GPa": 333, "structure_r2SCAN": {"cell_ang": [[4.762, 0.0, 0.0], [0.0, 4.762, 0.0], [0.0, 0.0, 3.203]], "atoms_ang": ["Sn 0.000 0.000 0.000", "Sn 2.381 2.381 1.601", "O 1.457 1.457 0.000", "O 3.305 3.305 0.000", "O 0.924 3.838 1.601", "O 3.838 0.924 1.601"]}}, "path_r2SCAN": {"columns": ["strain_percent", "stress_GPa", "energy_meV_per_atom", "volume_change_percent", "strain_along_x_percent", "strain_along_y_percent", "the_Sn–O_bond_that_stretches_most_ang", "gap_eV"], "rows": ["0.0 | 0.0 | 0.0 | 0.0 | 0.0 | 0.0 | 2.067 | 1.73", "1.0 | 3.21 | 1.2 | 0.3 | -0.3 | -0.3 | 2.075 | 1.66", "2.5 | 7.6 | 7.3 | 0.7 | -0.9 | -0.9 | 2.088 | 1.56", "5.0 | 14.1 | 27.5 | 1.4 | -1.7 | -1.7 | 2.11 | 1.38", "7.5 | 19.6 | 58.0 | 2.2 | -2.5 | -2.5 | 2.135 | 1.24", "10.0 | 24.1 | 97.0 | 3.0 | -3.2 | -3.2 | 2.16 | 1.12", "12.5 | 27.7 | 142.5 | 3.8 | -4.0 | -4.0 | 2.186 | 1.03", "15.0 | 30.5 | 193.0 | 4.7 | -4.6 | -4.6 | 2.214 | 0.96", "17.5 | 32.6 | 247.0 | 5.5 | -5.2 | -5.2 | 2.242 | 0.93", "20.0 | 34.2 | 303.5 | 6.6 | -5.8 | -5.8 | 2.272 | 0.91", "22.5 | 35.2 | 361.5 | 7.5 | -6.3 | -6.3 | 2.301 | 0.93", "25.0 | 35.9 | 420.2 | 8.7 | -6.7 | -6.7 | 2.332 | 0.87", "27.5 | 36.0 | 479.0 | 9.7 | -7.2 | -7.2 | 2.363 | 0.82", "30.0 | 36.0 | 537.5 | 10.9 | -7.6 | -7.6 | 2.395 | 0.77", "32.5 | 35.6 | 595.1 | 12.1 | -8.0 | -8.0 | 2.428 | 0.73", "35.0 | 35.1 | 651.5 | 13.4 | -8.3 | -8.3 | 2.461 | 0.69"]}, "tests_of_stability_r2SCAN": {"columns": ["strain_percent", "lowest_phonon", "stiffness_of_the_softest_long_wave_GPa"], "rows": ["15.0 | 2.12 THz at q = (0.5, 0.5, 0) | 24.9", "20.0 | 0.62 THz at q = (0, 0, 0.5) | 14.1", "22.5 | 1.88i THz at q = (0.5, 0.5, 0.5) | 8.3"]}, "path_PBEsol_strain_percent_and_stress_GPa": "0.0 -0.02; 1.0 2.92; 2.5 6.92; 5.0 12.9; 7.5 17.9; 10.0 21.9; 12.5 25.2; 15.0 27.8; 17.5 29.9; 20.0 31.4; 22.5 32.4; 25.0 33.1; 27.5 33.4; 30.0 33.4; 32.5 33.3; 35.0 32.8; 37.5 32.2", "path_RPBE_strain_percent_and_stress_GPa": "0.0 0.01; 1.0 2.61; 2.5 6.2; 5.0 11.4; 7.5 15.6; 10.0 19.0; 12.5 21.8; 15.0 23.8; 17.5 25.4; 20.0 26.5; 22.5 27.1; 25.0 27.4; 27.5 27.5; 30.0 27.3; 32.5 26.9", "at_the_highest_stress_r2SCAN": {"space_group": "P4_2/mnm (136)", "stresses_xx_yy_zz_yz_xz_xy_GPa_tension_positive": [-0.05, -0.05, 36.0, 0.0, 0.0, 0.0], "bonds_in_the_cell_with_their_lengths_unstrained_and_here_ang": ["8 Sn–O: 2.07 to 2.36", "4 Sn–O: 2.06 to 1.93"], "structure": {"cell_ang": [[4.417, 0.0, 0.0], [0.0, 4.417, 0.0], [0.0, 0.0, 4.083]], "atoms_ang": ["Sn 0.000 0.000 0.000", "Sn 2.208 2.208 2.042", "O 1.367 1.367 0.000", "O 3.050 3.050 0.000", "O 0.841 3.575 2.042", "O 3.575 0.841 2.042"]}}, "gaps_there_on_HSE06's_mesh_eV": {"HSE06": 1.81, "r2SCAN": 0.82}, "run_times": ["r²SCAN relaxation of the crystal, in VASP (6 atoms): 297 s on 16 vCPUs (AMD EPYC).", "r²SCAN relaxations along the path, in VASP (6 atoms): 686 s on 16 vCPUs (Intel Xeon).", "HSE06 single point at the peak, in VASP (6 atoms): 868 s on 32 vCPUs (AMD EPYC).", "r²SCAN single point at the peak, in VASP (6 atoms): 24 s on 16 vCPUs (AMD EPYC).", "r²SCAN phonons and stiffness of the unstrained crystal, in VASP (24 atoms): 916 s on 32 vCPUs (AMD EPYC).", "r²SCAN phonons and stiffness of the strained crystal, in VASP, 3 runs (24 atoms): 838 to 1,104 s each on 32 vCPUs (AMD EPYC).", "PBEsol relaxation of the crystal, in VASP (6 atoms): 64 s on 16 vCPUs (AMD EPYC).", "PBEsol relaxations along the path, in VASP (6 atoms): 243 s on 16 vCPUs (Intel Xeon).", "RPBE relaxation of the crystal, in VASP (6 atoms): 69 s on 16 vCPUs (AMD EPYC).", "RPBE relaxations along the path, in VASP (6 atoms): 373 s on 16 vCPUs (AMD EPYC)."]}